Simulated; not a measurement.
{"title": "Ordered monolayers of R–PO(OH)₂ (R = undecyl) on bare monoclinic HfO₂(-111)", "method": "Plane-wave PAW DFT in VASP 6.6.1, at 0 K with no vibrations. rev-vdW-DF2 relaxed the structures, and r²SCAN+rVV10, optB88-vdW and BEEF-vdW are single points on those. The three vdW-DFs use VASP's recommended PAW datasets at 500 eV, and r²SCAN+rVV10 harder ones at 600 eV. The single points have real-space projectors, a dipole correction and on a metal a finer mesh of k-points than the relaxations. Smearing is Gaussian, of 0.15 eV on a metal and otherwise 0.03, and energies are extrapolated to none. At each density, rigid molecules with extended chains were packed from random starts, the learned potential PET-MAD-S with D3 relaxed and varied the best of those, and DFT relaxed the lowest few. The free molecule is the lowest of up to four conformers, with its chain extended. A second search on the potential began from the lowest arrangements of the heads and their protons that it had found with ethyl tails.", "known_errors": "This kind of calculation missed our marks against measured monolayers, each of which was compared at its measured density, or else at the one with the lowest energy per molecule. For 33 layers the change of work function was off by 0.5 to 0.6 eV (69 to 87%, by the functional), mostly too negative, which is about as poor as guessing one value. Only 8 of those were measured from a clean face, and there rev-vdW-DF2 was off by 0.4 eV (56%). The tilts of 22 were off by 23° (109%), mostly too large. The thicknesses of 13 were off by 18%, and the densities of 18 by 19%, both mostly too small. The energies are unchecked. A second, harder search of 55 random layers found a packing over 0.1 eV lower for 3 of them, by up to 0.3 eV (16%). It moved their changes of work function, which depend strongly on the packing, by about 0.14 eV (12%) on average, and by up to 1.6 eV. Finer k-points moved 16 layers' energies by at most 0.02 eV (0.3% on average). The layer is a perfect crystal with at most three molecules in its cell, on a flat face. So small a cell can space the heads unevenly, which overstates a layer's crowding. A real layer has disordered chains, domains and pinholes, and may rebuild the face, as thiolates do on Cu, Ag and Au by binding adatoms. The search started from the stated form of the head, with acidic protons free to move, so another form may be lower. No barrier to forming the layer, or to its falling apart, was calculated. The energies leave out the entropy that a gas loses on binding, and any solvent, so they don't by themselves say which density forms. ", "face": {"name": "bare monoclinic HfO₂(-111)", "made": "The slab was cut from the bulk crystal, with 3 trilayers, of which the lowest is held. Its back is bare and relaxed. It keeps the lattice constants of r²SCAN+rVV10, and was relaxed again in each layer's own cell."}, "molecule": {"formula": "C₁₁H₂₅O₃P", "smiles": "OP(=O)(O)CCCCCCCCCCC", "R": "undecyl"}, "equation": "R–PO(OH)₂ → RPO₃H* + H*", "notation": "* marks what is on the face, and a negative energy is downhill from the clean face and the gas. The H* is on one of the face's anions. A tilt is from the face's normal, and the thickness runs from the clean face's highest atom to each molecule's highest, both other than H, and is averaged over the cell's molecules. The change of work function is that of the vacuum level over the face, against that under the slab. It leaves out band bending.", "layers": [{"molecules_per_nm²": 4.58, "area_per_molecule_Å²": 21.8, "molecules_in_the_cell": 2, "k_points": "3×3", "energy_of_the_equation_per_molecule_eV": {"rev-vdW-DF2": -3.43, "r²SCAN+rVV10": -3.74, "optB88-vdW": -3.93, "BEEF-vdW": -2.53}, "energy_per_area_in_rev-vdW-DF2_eV_per_nm²": -15.7, "change_of_work_function_eV": {"rev-vdW-DF2": -1.33, "r²SCAN+rVV10": -1.28, "optB88-vdW": -1.32, "BEEF-vdW": -1.22}, "tilt_of_each_tail_degrees": [39, 34], "thickness_Å": 13.8, "gauche_bonds_within_the_cell's_tails": 0, "each_molecule's_bonds_to_the_face_Å": ["O–Hf 2.14", "O–Hf 2.16, O–Hf 2.17"], "packings_relaxed_with_the_potential": 479, "DFT's_other_packings_above_it_eV_per_molecule": [0.04, 0.14], "doubts": ["Some of these results are doubtful; see the notes after them."], "notes_on_the_results": {"doubts": ["A proton has passed between the cell's heads, which hold 0 and 2 acidic H, so the equation gives only their average form."]}}, {"molecules_per_nm²": 2.29, "area_per_molecule_Å²": 43.7, "molecules_in_the_cell": 1, "k_points": "3×3", "energy_of_the_equation_per_molecule_eV": {"rev-vdW-DF2": -4.33, "r²SCAN+rVV10": -4.77, "optB88-vdW": -4.75, "BEEF-vdW": -3.62}, "energy_per_area_in_rev-vdW-DF2_eV_per_nm²": -9.9, "change_of_work_function_eV": {"rev-vdW-DF2": -1.36, "r²SCAN+rVV10": -1.32, "optB88-vdW": -1.35, "BEEF-vdW": -1.25}, "tilt_of_each_tail_degrees": [67], "thickness_Å": 8.0, "gauche_bonds_within_the_cell's_tails": 0, "each_molecule's_bonds_to_the_face_Å": ["O–Hf 2.12, O–Hf 2.14, O–Hf 2.23"], "packings_relaxed_with_the_potential": 240, "DFT's_other_packings_above_it_eV_per_molecule": [0.05, 0.12], "notes_on_the_results": {"doubts": ["Protons moved as it relaxed. In each cell the molecules have given 2 to the face, where by the equation they give 1. The values are of the relaxed structure."]}}], "between_the_densities": {"molecules_per_nm²_with_the_lowest_energy_per_molecule": {"rev-vdW-DF2": 2.29, "r²SCAN+rVV10": 2.29, "optB88-vdW": 2.29, "BEEF-vdW": 2.29}, "one_density_is_within_0.05_eV_of_the_lowest_in_every_method": true, "energy_of_each_added_molecule_eV": {"from 2.29 to 4.58 per nm²": {"rev-vdW-DF2": -2.5, "r²SCAN+rVV10": -2.7, "optB88-vdW": -3.1, "BEEF-vdW": -1.4}}, "note": "An added molecule's energy is a small difference between two layers, which magnifies their errors several times."}, "structure_of_one_layer": {"molecules_per_nm²": 4.58, "cell_Å": [[6.265, 3.678, 0.0], [-5.605, 3.678, 0.0], [0.0, 0.0, 42.0]], "atoms_Å": ["O -3.95 3.17 1.00 held", "O 4.99 4.09 1.45 held", "O -1.22 4.18 1.55 held", "Hf -2.43 2.31 1.90 held", "O 2.56 4.31 1.95 held", "Hf 3.79 2.56 2.16 held", "Hf 0.65 3.77 2.45 held", "O 1.77 1.99 2.14 held", "Hf -5.03 3.99 2.42 held", "O 0.22 5.78 2.94 held", "O -0.57 2.21 3.15 held", "O -3.36 3.06 3.49 held", "O 3.73 2.89 4.13", "O 1.03 3.85 4.51", "O 0.23 0.26 4.74", "Hf -0.12 5.71 5.07", "O -1.39 4.10 5.24", "Hf -0.28 2.25 5.27", "Hf -3.34 3.48 5.49", "O -2.23 1.67 5.53", "Hf 2.79 3.78 5.76", "O 1.78 1.82 6.01", "O 1.64 5.60 6.30", "O 4.48 2.90 6.64", "O -0.28 2.59 7.31", "O -3.02 3.59 7.67", "O 2.40 3.63 7.87", "Hf 1.41 1.70 8.10", "O -5.40 3.77 8.48", "Hf 1.95 5.63 8.49", "Hf 4.49 3.26 8.69", "O -0.03 5.04 8.61", "Hf -1.25 3.43 8.94", "O -2.29 1.55 9.09", "O -2.48 5.34 9.43", "O 0.49 2.55 9.76", "O -0.34 2.58 13.04", "P -1.72 2.97 12.42", "O -1.64 3.60 11.04", "O -2.59 1.65 12.37", "C -2.46 4.17 13.51", "C -2.63 3.83 14.99", "C -3.43 4.96 15.64", "C -3.54 4.94 17.16", "C -4.29 6.17 17.66", "C -4.40 6.30 19.17", "C -5.15 7.56 19.59", "C -5.26 7.75 21.10", "C -6.02 9.01 21.49", "C -6.14 9.22 23.00", "C -6.89 10.49 23.38", "H 0.11 1.78 12.50", "H -3.44 4.38 13.05", "H -1.88 5.09 13.40", "H -3.16 2.86 15.12", "H -1.65 3.71 15.48", "H -2.97 5.92 15.34", "H -4.44 4.99 15.20", "H -2.52 4.91 17.61", "H -4.04 4.02 17.50", "H -3.80 7.08 17.25", "H -5.31 6.17 17.22", "H -3.38 6.31 19.61", "H -4.90 5.40 19.59", "H -6.17 7.53 19.15", "H -4.66 8.44 19.15", "H -4.25 7.78 21.54", "H -5.76 6.86 21.55", "H -5.53 9.89 21.04", "H -7.04 8.98 21.05", "H -6.63 8.34 23.45", "H -5.12 9.24 23.44", "H -7.92 10.48 22.99", "H -6.40 11.39 22.98", "H -6.96 10.62 24.48", "O -1.32 -0.65 10.78", "P 0.06 -0.67 11.46", "O 1.09 -1.52 10.63", "O 0.64 0.76 11.65", "C -0.05 -1.39 13.13", "C -0.85 -0.49 14.09", "C -0.81 -0.83 15.58", "C -1.53 0.29 16.35", "C -1.56 0.22 17.88", "C -2.30 1.43 18.46", "C -2.37 1.52 19.98", "C -3.12 2.77 20.46", "C -3.21 2.94 21.97", "C -3.96 4.20 22.39", "C -4.08 4.39 23.90", "H 0.48 1.89 10.52", "H 0.99 -1.49 13.49", "H -0.44 -2.41 13.06", "H -0.47 0.54 14.00", "H -1.90 -0.42 13.75", "H -1.28 -1.81 15.79", "H 0.24 -0.90 15.93", "H -2.58 0.36 15.98", "H -1.07 1.25 16.06", "H -2.04 -0.71 18.22", "H -0.53 0.19 18.27", "H -3.33 1.45 18.05", "H -1.82 2.36 18.07", "H -1.34 1.52 20.40", "H -2.85 0.61 20.39", "H -4.14 2.76 20.03", "H -2.63 3.66 20.02", "H -3.70 2.05 22.42", "H -2.19 2.96 22.41", "H -3.47 5.08 21.94", "H -4.98 4.18 21.94", "H -3.08 4.46 24.37", "H -4.60 3.55 24.37", "H -4.63 5.32 24.15", "H -2.50 5.35 10.41", "H -3.28 1.70 11.62"]}, "run_times": ["rev-vdW-DF2 relaxation of a molecule in VASP, with the learned potential PET-MAD-S choosing the steps, 4 runs (40 atoms): 436 to 760 s each on 32 vCPUs (AMD EPYC).", "single points of a molecule in VASP, in rev-vdW-DF2, optB88-vdW, BEEF-vdW (40 atoms): 299 s on 32 vCPUs (Intel Xeon).", "single points of a molecule in VASP, in r²SCAN+rVV10 (40 atoms): 511 s on 32 vCPUs (AMD EPYC).", "search over packings with the learned potential PET-MAD-S and D3, 10 runs (62 to 116 atoms): 637 to 2,206 s each on 32 vCPUs (AMD EPYC, Intel Xeon).", "rev-vdW-DF2 relaxation in VASP, with the learned potential PET-MAD-S choosing the steps, 7 runs (76 to 116 atoms): 476 to 11,160 s each on 32 vCPUs (AMD EPYC, Intel Xeon).", "rev-vdW-DF2 relaxation in VASP, with the learned potential PET-MAD-S choosing the steps, 3 runs (36 atoms): 678 to 1,187 s each on 16 vCPUs (AMD EPYC, Intel Xeon).", "single points in VASP, in rev-vdW-DF2, optB88-vdW, BEEF-vdW, 2 runs (76 to 116 atoms): 511 to 588 s each on 32 vCPUs (AMD EPYC).", "single points in VASP, in r²SCAN+rVV10, 3 runs (36 to 116 atoms): 738 to 1,337 s each on 32 vCPUs (AMD EPYC).", "single points in VASP, in rev-vdW-DF2, with spin, 2 runs (76 to 116 atoms): 758 to 825 s each on 32 vCPUs (AMD EPYC).", "single points in VASP, in rev-vdW-DF2, optB88-vdW, BEEF-vdW (36 atoms): 1,134 s on 16 vCPUs (AMD EPYC).", "search over packings with the learned potential PET-MAD-S and D3, 10 runs (49 to 76 atoms): 281 to 610 s each on 16 vCPUs (AMD EPYC)."]}